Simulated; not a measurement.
{"formula": "Ta2Rh5Pt", "space_group": "Pbam", "property": "orbital make-up of the electronic states", "method": {"name": "r²SCAN, with Löwdin's projections of the states", "program": "our DFT code", "known_error": "In our tests on 61 crystals, our DFT code and VASP agreed within 0.05 eV on a centre and 1 point on a share nine times in ten, but another choice of orbitals often changes a share by 10 to 60% of itself, and typically moves a centre by 0.1 eV, or by 0.3 for an early metal's d and 0.7 for a metal's p."}, "notes": ["Our DFT code projects the states on free atoms' orbitals, made orthogonal by Löwdin's method, and our own script averages over energy, so counts and shares are approximate.", "A shell's centre is the mean energy of the middle 80% of its filled states, over all its element's atoms, and its marks are the means around their 10% and 90% points. Its count includes its share of the bonds, so a formally empty shell has one too.", "Energies are from the Fermi level, and states are counted down to −12 eV, or −17 for Ta 5d. A shell may have gaps between its marks, so its centre is a mean and needn't be a level. Weight in a distant band can pull a mark far out, and the centre too.", "Densities of states are of both spins, and are converged to about 5%, except beside narrow peaks and in dips. Those at the Fermi level are averaged over about 0.1 eV, so beside a steep edge they take in its tail.", "The rest of the states lies in shells that aren't named, such as most elements' outer s, or in no orbital, as between the atoms. Most metals' empty p shells aren't projected on, so their neighbours' counts and shares take in part of that weight.", "These states are calculated without spin–orbit coupling, which would split Pt 5d and Ta 5d."], "structure": {"cell": {"a": 5.475, "b": 10.954, "c": 3.894}, "sites": [["Ta", "4g", 0.2414, 0.1279, 0], ["Rh", "2b", 0, 0, 0.5], ["Rh", "4g", 0.2485, 0.3742, 0], ["Rh", "4h", 0.0042, 0.7505, 0.5], ["Pt", "2d", 0, 0.5, 0.5]], "relaxed_in": "r²SCAN", "starting_structure": "a guess, made by putting other elements into another crystal's structure, and relaxing or resizing it with learned potentials"}, "values": {"filled_shells": {"Ta 5d": {"electrons_per_atom": 3.7, "centre_eV": -3.58, "lower_mark_eV": -6.0, "upper_mark_eV": -1.2}, "Rh 4d": {"electrons_per_atom": 8.2, "centre_eV": -3.15, "lower_mark_eV": -5.5, "upper_mark_eV": -1.1}, "Pt 5d": {"electrons_per_atom": 8.8, "centre_eV": -4.28, "lower_mark_eV": -6.0, "upper_mark_eV": -1.6}}, "states_at_the_fermi_level_per_eV_per_atom": 0.55, "mean_states_per_eV_per_atom_in_ranges_from_the_fermi_level": {"−1.5 to 0 eV": 0.81, "−0.3 to 0 eV": 0.46, "0 to 0.3 eV": 0.67, "0 to 1.5 eV": 0.6}, "shares_at_the_fermi_level_percent": {"Rh 4d": 76, "Pt 5d": 10, "Ta 5d": 7, "the rest": 7}, "states_at_the_fermi_level_per_eV_per_atom_of_its_element": {"Ta 5d": 0.16, "Rh 4d": 0.66, "Pt 5d": 0.45}}, "ground_state": {"method": "r²SCAN", "program": "our DFT code", "energy_above_hull_meV_per_atom": 0, "magnetic_order": "none"}, "notes_on_the_results": {"notes": ["Within 1.5 eV of the Fermi level the density of states, per eV and atom and averaged over about 0.1 eV, is highest (1.59) at +1.45 eV. Within 1.5 eV of the Fermi level it is lowest (0.14) at +0.85 eV."]}, "run_times": {"this_property": ["Our DFT code, r²SCAN single point with density of states (16 atoms, 252 k-points, 1,224-point k-mesh for the density of states): 35 s on 16 vCPUs (AMD EPYC)."]}}